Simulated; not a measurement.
{"series": "The slip by 1/6[1 1 -2] on (1 1 1) in L1₂ Al3Sc, by normal strain", "what_changes": "the normal strain", "about": "These values are gathered from the members' own records, and the series may have further members that aren't given here. A pair of members is compared in the methods that have both. The methods disagree on it if two put it in opposite orders, each by more than any stated margin, and it's otherwise too close to tell if one is within that margin. Signs are counted likewise. A percentage is null where the mean size is within the margin. Agreement between methods doesn't show that they're right.", "quantities": [{"quantity": "the highest energy on the straight path, in mJ/m²", "methods_and_checks": [{"for": ["−3% of normal strain", "+3% of normal strain"], "about": "r²SCAN relaxed a member in the DFT code, with plane waves and PAW, and any other functional is a single point on that structure, scaled to its own volume but for HSE06 and TASK. The strain lies along the normal, with the plane's lattice held. Every functional's energy is at r²SCAN's constant normal stress, and counts the work done against that, which is most of the strain's effect, so their agreement on it says little. The energy of slip hasn't been checked against measurements. The effect of strain or of carriers hasn't been checked against measurements."}, {"for": ["none"], "about": "r²SCAN relaxed a member in the DFT code, with plane waves and PAW, and any other functional is a single point on that structure, scaled to its own volume but for HSE06 and TASK. The energy of slip hasn't been checked against measurements."}], "members": [{"member": "−3% of normal strain", "r2SCAN": 757.0, "PBEsol": 710.0, "RPBE": 644.0, "LDA": 754.0}, {"member": "none", "r2SCAN": 621.0, "PBEsol": 571.0, "RPBE": 500.0, "LDA": 614.0}, {"member": "+3% of normal strain", "r2SCAN": 505.0, "PBEsol": 451.0, "RPBE": 374.0, "LDA": 493.0}], "agreement": {"margin": 5.0, "all methods": {"on_each_member's_sign": {"agree": 3, "disagree": 0}, "on_each_pair's_order": {"agree": 3, "disagree": 0}}, "PBEsol against r2SCAN": {"on_each_member's_sign": {"agree": 3, "disagree": 0}, "on_each_pair's_order": {"agree": 3, "disagree": 0}, "mean_difference": -50.3, "mean_absolute_difference_as_percent_of_the_mean_size": 8.0, "mean_absolute_difference_in_changes_between_members_as_percent_of_their_mean_size": 2.8}, "RPBE against r2SCAN": {"on_each_member's_sign": {"agree": 3, "disagree": 0}, "on_each_pair's_order": {"agree": 3, "disagree": 0}, "mean_difference": -122.0, "mean_absolute_difference_as_percent_of_the_mean_size": 19.4, "mean_absolute_difference_in_changes_between_members_as_percent_of_their_mean_size": 7.1}, "LDA against r2SCAN": {"on_each_member's_sign": {"agree": 3, "disagree": 0}, "on_each_pair's_order": {"agree": 3, "disagree": 0}, "mean_difference": -7.33, "mean_absolute_difference_as_percent_of_the_mean_size": 1.2, "mean_absolute_difference_in_changes_between_members_as_percent_of_their_mean_size": 3.6}}}]}